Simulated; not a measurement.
{"formula": "Na3PSe3S", "space_group": "R3c", "property": "orbital make-up of the electronic states", "method": {"name": "r²SCAN, with Löwdin's projections of the states", "program": "our DFT code", "known_error": "In our tests on 61 crystals, our DFT code and VASP agreed within 0.05 eV on a centre and 1 point on a share nine times in ten, but another choice of orbitals often changes a share by 10 to 60% of itself, and typically moves a centre by 0.1 eV, or by 0.3 for an early metal's d and 0.7 for a metal's p."}, "notes": ["Our DFT code projects the states on free atoms' orbitals, made orthogonal by Löwdin's method, and our own script averages over energy, so counts and shares are approximate.", "A shell's centre is the mean energy of the middle 80% of its filled states, over all its element's atoms, and its marks are the means around their 10% and 90% points. Its count includes its share of the bonds, so a formally empty shell has one too.", "Energies are from the valence-band top, and states are counted down to −17 eV. A shell may have gaps between its marks, so its centre is a mean and needn't be a level. Weight in a distant band can pull a mark far out, and the centre too.", "The shares of the highest filled and the lowest empty state are means over any states that are degenerate with them. Those within 0.3 eV can differ, since a flatter band nearby can outweigh that state.", "These states are calculated without spin–orbit coupling, which would split Se 4p.", "The remaining notes are on the crystal's structure and ground state.", "The gap in r²SCAN is typically 20 to 30% too narrow, by our tests."], "caution": "Some of these results are doubtful; see the notes after them.", "values": {"filled_shells": {"P 3p": {"electrons_per_atom": 2.9, "centre_eV": null, "lower_mark_eV": null, "upper_mark_eV": -4.3}, "Se 4p": {"electrons_per_atom": 4.8, "centre_eV": -2.02, "lower_mark_eV": -5.2, "upper_mark_eV": -0.6}, "S 3p": {"electrons_per_atom": 4.8, "centre_eV": -2.47, "lower_mark_eV": -5.5, "upper_mark_eV": -0.7}}, "shares_within_0.3_eV_of_the_valence_band_top_percent": {"Se 4p": 87, "S 3p": 12, "the rest": 1}, "shares_within_0.3_eV_of_the_conduction_band_bottom_percent": {"Se 4p": 45, "S 3p": 10, "P 3p": 1, "the rest": 43}, "shares_of_the_highest_filled_state_percent": {"Se 4p": 99, "the rest": 1}, "shares_of_the_lowest_empty_state_percent": {"Se 4p": 44, "S 3p": 11, "the rest": 45}}, "structure": {"cell": {"a": 10.445, "c": 12.086}, "sites": [["Na", "18b", 0.0231, 0.4804, 0], ["P", "6a", 0, 0, 0.0174], ["Se", "18b", 0.102, 0.2319, 0.0784], ["S", "6a", 0, 0, 0.349]], "relaxed_in": "r²SCAN", "starting_structure": "a guess, made by putting other elements into another crystal's structure, and relaxing or resizing it with learned potentials"}, "ground_state": {"method": "r²SCAN", "program": "our DFT code", "energy_above_hull_meV_per_atom": 0, "magnetic_order": "none"}, "notes_on_the_results": {"notes": ["Part of P 3p lies far down, among the s bands, which pull its lower mark down to −12.7 eV, and can pull its centre too, which comes out at −6.83 eV, so neither is given as a value.", "The rest of the states lies in shells that aren't named, such as most elements' outer s, or in no orbital, as between the atoms. At the conduction-band bottom it is so large that the named shells are a poor description. Most metals' empty p shells aren't projected on, so their neighbours' counts and shares take in part of that weight."]}, "run_times": {"this_property": ["Our DFT code, r²SCAN single point with density of states (16 atoms, 4×4×4 k-mesh, 8×8×8 k-mesh for the density of states): 20 s on 16 vCPUs (AMD EPYC)."]}}